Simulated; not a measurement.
{"property": "binding of a point defect to a dislocation", "host": "W", "host_structure": "bcc", "dislocation": "1/2⟨111⟩ screw dislocation", "burgers_vector": "1/2⟨111⟩, 2.73 Å long", "line": "⟨111⟩", "defect": "Nb in place of W", "series": ["Substitutes for W, and its vacancy, at the 1/2⟨111⟩ screw dislocation in W, by defect", "Nb in place of W at the dislocations of W, by dislocation", "Substitutional Nb at the 1/2⟨111⟩ screw dislocation in bcc elements, by host"], "definition": "The defect's energy in the perfect crystal less that at its best place found at the core, each over the same cell without it, so that a positive value means attraction. The defect is defined by the atoms added and removed, and may take any shape.", "cell": "A periodic cell of 693 atoms, 8.2 Å long along the line, has two straight dislocations of opposite sign. Each lies 24 Å from the nearest other, and the cell was strained to cancel its mean normal stresses across the line, which leaves shear stresses of up to 0.2 GPa. One dislocation takes the defect.", "method": "Plane-wave PAW DFT in our DFT code, at 0 K, with no vibrations or spin–orbit coupling. Every run has a cutoff of 330 eV (the middle of its fade, and below the program's default for many elements), with our DFT code's larger frozen core for W, and Gaussian smearing of 0.25 eV. PBEsol relaxed the structures, at its own lattice. The values in r²SCAN and RPBE are single points on those, scaled to each one's own volume. Each supercell's energy follows our DFT code's search for lower electronic states, magnetic ones included. The reference is a perfect supercell of 216 atoms with the same length along the line. Forces are under 0.02 eV/Å, with the atoms over 11 Å across the line from the defect held, on a 1×1×2 k-mesh that is shifted by a quarter step. Half-shifted meshes of 2×2×8 and 3×3×8 in the two cells, run from the same moments with no new search, change PBEsol's binding by +0.02 eV, which is added to each method's value. They also decide between places within 0.08 eV.", "search": "At the core the learned potential PET-MAD made 22 relaxations, from unlike sites and from random leaps. DFT relaxed 4 structures: the lowest of those and some sites picked for their strain or bonding. The perfect crystal was searched likewise, with 1 in DFT.", "known_errors": "This kind of calculation narrowly missed its check against measurements. r²SCAN gave 9 of 13 bindings within a factor of 1.5 (median error 18%), while H in Al, N in Fe, O in Ta and Ag in Al were 36 to 70% too weak. Differences between like cases had 13 of 16 signs right, but a median error of 53%, where 50% was allowed. That covers only the hosts Al, Fe, Ni, Cu, Ag, Ta and W. In a test with embedded-atom potentials, this cell bound a vacancy 0% more strongly in W and 6% more strongly in Fe than a cell over twice as wide. In 5 DFT repeats, a line at least half as long again changed the binding by 0.015 eV (3%) on average. In 11 random cases, a search twice as wide and from another seed changed none by over 0.03 eV (3%). On nine bindings in Al, Cu, Mo and W, eight of them in smaller cells, r²SCAN in VASP differed by 0.012 eV (2%) on average, and by at most 0.035 eV (9%). On 27 in Al, Nb and Ta it differed by 0.029 eV (4%) on average, and most for Fe, whose moments differed too: by 0.12 eV (14%) in Ta, and by 0.23 eV in Nb, where our DFT code found no binding. In 58 tests of r²SCAN, PBEsol and RPBE on small cells, these settings gave forces within 0.5% of those at 600 eV with the default cores.", "doubts": ["Some of these results are doubtful; see the notes after them."], "binding_energy_eV": {"PBEsol": 0.02, "r²SCAN": 0.03, "RPBE": 0.02}, "agreement": "At least one is within 0.03 eV of zero, so the sign is unsure. They span 0.01 eV, or 43% of their mean size.", "by_place": {"about": "PBEsol's binding at each unlike place that it relaxed, on the relaxations' mesh, plus the finer meshes' change of the best place's binding. So the other rows can be 0.1 eV off.", "columns": ["x from the core's middle (Å)", "y", "the clean site's volume (% over the crystal's)", "nearest atoms", "binding (eV)"], "rows": [[2.6, 1.4, 1.4, "12 W at 2.68–3.22 Å", 0.02], [-12.9, -12.0, 0.1, "14 W at 2.74–3.17 Å", 0.02, "between the dislocations"], [-14.2, -9.7, 0.1, "14 W at 2.74–3.18 Å", 0.02], [0.0, 1.5, 3.4, "12 W at 2.69–3.21 Å", -0.04]]}, "structures_in_PBEsol": {"about": "Of the main states. Atoms are given in Å from the guest, with z along the line, and at the core y normal to {110}. The crystal's nearest neighbours are 2.73 Å apart. A Löwdin charge depends on its basis, and suits only a comparison of the two places.", "clean_core": {"atoms_unlike_the_crystal's_by_common_neighbour_analysis_in_2.73_ang_of_line": {"other": 3}}, "at_the_core": {"ang_from_the_core's_middle": 3.0, "clean_site's_Voronoi_volume_percent_over_the_crystal's": 1.4, "nearest_atoms": "12 W at 2.68–3.22 Å", "ang_off_its_site": 0.02, "host_atoms_that_moved_over_0.3_bonds": 0, "Lowdin_charge_e": 0.08, "moment_added_to_the_cell_muB": 0.0, "atoms": ["Nb 0.00 0.00 0.00", "W -1.31 -2.30 0.46", "W -2.65 0.02 -0.44", "W 2.58 -0.01 0.81", "W 1.28 2.24 -0.81", "W 0.03 0.01 -2.75", "W 0.02 0.02 2.75", "W 1.30 -2.28 -1.22", "W -1.32 2.26 1.23", "W -1.32 2.26 -1.51", "W 1.30 -2.27 1.52", "W 2.58 -0.02 -1.93", "W 1.27 2.24 1.93", "W -1.29 -2.26 -2.27", "W -2.61 0.02 2.28"]}, "in_the_perfect_crystal": {"nearest_atoms": "14 W at 2.74–3.16 Å", "ang_off_its_site": 0.0, "host_atoms_that_moved_over_0.3_bonds": 0, "Lowdin_charge_e": 0.08, "moment_added_to_the_cell_muB": 0.0, "atoms": ["Nb 0.00 0.00 0.00", "W -2.59 0.00 -0.91", "W 1.29 -2.24 -0.91", "W 2.59 0.00 0.91", "W -1.29 -2.24 0.92", "W -1.29 2.24 0.91", "W 1.29 2.24 -0.92", "W 0.00 0.00 -2.75", "W 0.00 0.00 2.75", "W -1.29 -2.24 -1.83", "W 1.29 2.24 1.83", "W 2.58 0.00 -1.83", "W -2.58 0.00 1.83", "W 1.29 -2.24 1.83", "W -1.29 2.24 -1.83"]}}, "notes_on_the_results": {"doubts": ["The defect is hardly bound or is repelled, so the value is only that of the best place tried, 3 Å from the core's middle, and would tend to zero farther out."]}, "run_times": ["PBEsol relaxation of the host alone in the dipole's cell, with a search for lower electronic states, in our DFT code (693 atoms): 180 s on one H200.", "a search of a defect's sites and shapes, with the learned potential PET-MAD, 2 runs (216 to 693 atoms): 61 to 118 s each on 16 vCPUs (AMD EPYC, Intel Xeon).", "PBEsol relaxation of the defect in the dipole's cell, with a search for lower electronic states, in our DFT code, 4 runs (693 atoms): 168 to 188 s each on one H200.", "PBEsol single point of the host alone in the dipole's cell, on a finer mesh, in our DFT code (693 atoms): 131 s on one H100.", "PBEsol single point of the defect in the dipole's cell, on a finer mesh, in our DFT code, 3 runs (693 atoms): 110 to 114 s each on one H200.", "r²SCAN single point of the defect in the dipole's cell, with a search for lower electronic states, in our DFT code (693 atoms): 269 s on one H200.", "r²SCAN single point of the host alone in the dipole's cell, with a search for lower electronic states, in our DFT code (693 atoms): 254 s on one H200.", "RPBE single point of the defect in the dipole's cell, with a search for lower electronic states, in our DFT code (693 atoms): 151 s on one H200.", "RPBE single point of the host alone in the dipole's cell, with a search for lower electronic states, in our DFT code (693 atoms): 140 s on one H200.", "PBEsol relaxation of the host alone in the perfect supercell, with a search for lower electronic states, in our DFT code (216 atoms): 1,036 s on 8 vCPUs (AMD EPYC).", "PBEsol relaxation of the defect in the perfect supercell, with a search for lower electronic states, in our DFT code (216 atoms): 1,510 s on 8 vCPUs (AMD EPYC).", "PBEsol single point of the host alone in the perfect supercell, on a finer mesh, in our DFT code (216 atoms): 25 s on one H200.", "PBEsol single point of the defect in the perfect supercell, on a finer mesh, in our DFT code (216 atoms): 28 s on one H200.", "r²SCAN single point of the defect in the perfect supercell, with a search for lower electronic states, in our DFT code (216 atoms): 2,334 s on 8 vCPUs (AMD EPYC).", "r²SCAN single point of the host alone in the perfect supercell, with a search for lower electronic states, in our DFT code (216 atoms): 1,299 s on 8 vCPUs (AMD EPYC).", "RPBE single point of the defect in the perfect supercell, with a search for lower electronic states, in our DFT code (216 atoms): 1,663 s on 8 vCPUs (AMD EPYC).", "RPBE single point of the host alone in the perfect supercell, with a search for lower electronic states, in our DFT code (216 atoms): 767 s on 8 vCPUs (AMD EPYC)."]}